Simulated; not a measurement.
{"material": "P-62m CaAgP(10-10) on P-3m1 Ge₂As₂Te₅(0001)", "family": "junctions of semiconductors and insulators", "design": {"substrate": "Ge2As2Te5", "film": "CaAgP", "fit": 1}, "method": "One abrupt interface between two stoichiometric slabs in vacuum, at 0 K, with the film strained to the substrate. Indices are on the axes of each space group's standard setting. Each crystal was relaxed beforehand in r²SCAN+rVV10 in VASP. The learned potential PET-MAD ranked its faces and endings, and with D3 chose the arrangement, and but for magnetic metals and some other magnets set the film's thinning and inner displacements and each slab's far face, which DFT holds as they are. r²SCAN+rVV10 in our DFT code (PAW, 480 eV, dipole correction) relaxed up to 6 Å on each side of the interface, and the same atoms of each slab alone, for up to three pairs of endings. The values are those of the pair whose joined cell has the lowest energy in that DFT, once their unlike far faces are allowed for. The joined cells have the same atoms, and what one far face costs more than another is taken from single points of the same method, on slabs as wide as one repeat of the ending, which have those far faces, as the potential relaxed them, under the same top. Band edges are those of the unstrained bulk crystals in HSE06, plus any spin–orbit shift, lined up by the atoms' potentials in each slab's middle, and followed to the interface along any field there. The spin–orbit shifts of Ge₂As₂Te₅ and CaAgP are HSE06's own, on that build. They're how far the whole zone's edges move, against the mean potential, when the coupling is turned on.", "check_against_measurements": {"summary": "The valence offsets were compared with published measurements on 103 pairs, whatever face was measured, and the conduction offsets on 40, many of them derived from measured gaps. They were 0.91 and 0.93 eV off (root mean square). Half of the valence offsets were within 0.38 eV, but 19 missed by over 1 eV, and the worst by 3.9 eV. Sorted afterwards, those with a face that is said to be made neutral by a partly filled plane, or with a warning of a field, did no better than predicting no change, and those with a gap of over 6 eV were about 1.2 eV off. The work and the dipole are unchecked. About a fifth of the library was added after this comparison: most of its magnets, ordered alloys and semimetals, every crystal of over 24 atoms, and those with Pr, Nd or a noble gas.", "properties": {"valence offset": {"bar": "missed, with a mean error in a change of 0.92 eV, against a bar of 0.35 and 1.76 for predicting no change", "least_change_taken_as_resolved": "0.95 eV"}, "conduction offset": {"bar": "missed, with a mean error in a change of 0.70 eV, against a bar of 0.35 and 1.42 for predicting no change", "least_change_taken_as_resolved": "0.95 eV"}}}, "warnings": ["Nothing tests how far the two crystals would react in time, or whether this interface could be grown. Other faces, endings or oxygen contents can give very different values."], "caution": "Some of these results are doubtful; see the notes after them.", "substrate": {"formula": "Ge2As2Te5", "space_group": "P-3m1", "lattice_lengths_A": [4.111, 4.111, 16.885], "face": "(0001)", "cells_in_the_ending": 1, "outer_planes_before_relaxing": "Te, As at 1.5 Å", "on_the_relaxed_bare_face": "each element's outermost atom lies at a depth of 0.0 Å for Te, 1.5 Å for As and 5.1 Å for Ge", "hse06_gap_eV": 0.41, "r2scan_rvv10_gap_without_spin_orbit_coupling_eV": 0.33, "spin_orbit_coupling_included": true, "bare_ionisation_energy_eV": 4.73, "bare_electron_affinity_eV": 4.33}, "film": {"formula": "CaAgP", "space_group": "P-62m", "lattice_lengths_A": [7.004, 7.004, 4.173], "face": "(10-10)", "cells_in_the_ending": 1, "outer_planes_before_relaxing": "CaAgP, Ag at 1.5 Å, P at 2.0 Å, Ca at 2.5 Å", "on_the_relaxed_bare_face": "each element's outermost atom lies at a depth of 0.0 Å for Ca, 0.0 Å for P and 0.2 Å for Ag", "note": "The lattice lengths are the unstrained crystal's, and the bare levels the strained film's.", "hse06_gap_eV": 0.14, "r2scan_rvv10_gap_without_spin_orbit_coupling_eV": 0.08, "spin_orbit_coupling_included": true, "bare_ionisation_energy_eV": 3.29, "bare_electron_affinity_eV": 3.15}, "fit": "1 cell of CaAgP(10-10) on 2 of Ge₂As₂Te₅(0001), with [0001] along [11-20], in 29.3 Å² and 72 atoms; the film is strained by +1.7% and −1.5% in the plane and +0.1% along its normal", "values": {"valence_offset_eV": 0.51, "conduction_offset_eV": 0.24, "work_of_separation_J_per_m2": 0.85, "shortest_distance_across_A": 3.13, "interface_dipole_eV": -0.93, "alignment": "a broken gap (type III), with the lower conduction edge in Ge₂As₂Te₅ and the higher valence edge in CaAgP"}, "standard_errors": {"valence_offset_eV": 0.2, "conduction_offset_eV": 0.2, "interface_dipole_eV": 0.2}, "definitions": {"valence_offset_eV": "The film's valence edge less the substrate's.", "conduction_offset_eV": "The film's conduction edge less the substrate's.", "work_of_separation_J_per_m2": "The energy to part the interface into two relaxed slabs, with the film still strained.", "shortest_distance_across_A": "The shortest distance between an atom of the substrate and one of the film.", "interface_dipole_eV": "How far joining raises the film's levels against the substrate's, from where a common vacuum level puts them.", "standard_errors": "Rough allowances for tied endings, a field in a slab, charge in r²SCAN's bands or a semimetal's gap on the k-mesh. They aren't statistical, and leave out the method's own error."}, "search": ["the learned potential PET-MAD, with D3's dispersion, relaxed 48 placings of 3 pairs of endings, and has a work of separation of 1.02 J/m² for this one", "Ge₂As₂Te₅ ends, before relaxing and in one cell of its face, in Te, As at 1.5 Å", "CaAgP ends, before relaxing and in one cell of its face, in CaAgP, Ag at 1.5 Å, P at 2.0 Å, Ca at 2.5 Å"], "other_endings": null, "bonding": "shortest distance across 3.13 Å (P–Te, the film's atom first); contacts within 1.17 times their covalent radii and 0.7 Å of both atoms' shortest: Ag–Te 6.8 per nm² at 3.18 Å, Ca–Te 10.2 per nm² at 3.21–3.30 Å", "structure": {"cell_A": [[4.111, 0.0, 0.0], [0.0, 7.12, 0.0], [0.0, 0.0, 69.12]], "symbols": "Te As Te Ge Te Ge Te As Te Te As Te Ge Te Ge Te As Te Te As Te Ge Te Ge Te As Te Te As Te Ge Te Ge Te As Te Ag P Ca Ca P Ag Ca Ag P Ag P Ca Ca P Ag Ca Ag P Ag P Ca Ca P Ag Ca Ag P Ag P Ca Ca P Ag Ca Ag P", "substrate_atoms": 36, "positions_from_the_learned_potential_A": [[2.06, 1.19, 6.86], [0.0, 0.0, 8.42], [0.0, 2.37, 10.25], [2.06, 1.19, 11.94], [0.0, 0.0, 13.72], [-0.0, 2.37, 15.49], [2.06, 1.19, 17.19], [0.0, 0.0, 19.06], [-0.0, 2.37, 20.59], [2.06, 1.19, 23.73], [0.0, 0.0, 25.26], [-0.0, 2.37, 27.13], [2.06, 1.19, 28.83], [0.0, 0.0, 30.6], [-0.0, 2.37, 32.38], [2.05, 1.13, 34.15], [4.1, 7.09, 35.8], [4.1, 2.44, 37.49], [0.0, 4.75, 6.86], [2.06, 3.56, 8.42], [2.06, 5.94, 10.25], [-0.0, 4.75, 11.94], [2.06, 3.56, 13.72], [2.06, 5.93, 15.49], [-0.0, 4.75, 17.19], [2.06, 3.56, 19.06], [2.06, 5.93, 20.59], [-0.0, 4.75, 23.73], [2.06, 3.56, 25.26], [2.06, 5.93, 27.13], [-0.0, 4.75, 28.83], [2.06, 3.56, 30.6], [2.06, 5.93, 32.38], [4.11, 4.78, 34.1], [2.05, 3.65, 35.99], [2.05, 5.91, 37.59], [4.11, 1.95, 62.26], [4.1, 4.39, 62.0], [2.05, 6.28, 61.74], [2.05, 2.96, 60.45], [4.11, 0.68, 60.07], [4.11, 5.2, 59.52], [2.05, 0.08, 58.05], [4.11, 2.48, 58.0], [2.06, 4.3, 57.95], [4.11, 5.16, 56.5], [4.11, 0.71, 56.01], [2.05, 2.79, 55.53], [2.05, 6.35, 54.46], [4.11, 4.27, 53.98], [4.11, 1.6, 53.48], [2.05, 3.65, 51.96], [4.11, 6.04, 51.95], [2.05, 0.71, 51.96], [4.11, 1.6, 50.43], [4.11, 4.27, 49.93], [2.05, 6.35, 49.45], [2.05, 2.79, 48.39], [4.11, 0.71, 47.91], [4.11, 5.16, 47.41], [2.05, 0.09, 45.89], [4.11, 2.48, 45.88], [2.05, 4.27, 45.88], [4.11, 5.15, 44.37], [4.11, 0.71, 43.92], [2.05, 2.79, 43.35], [2.05, 6.36, 42.39], [4.11, 4.29, 41.77], [4.11, 1.62, 41.42], [2.05, 3.6, 39.77], [4.11, 6.25, 39.97], [2.05, 0.82, 40.06]], "relaxed_positions_A": [[2.06, 1.19, 6.86], [0.0, 0.0, 8.42], [0.0, 2.37, 10.25], [2.06, 1.19, 11.94], [0.0, 0.0, 13.72], [0.0, 2.37, 15.49], [2.06, 1.19, 17.19], [0.0, 0.0, 19.06], [0.0, 2.37, 20.59], [2.06, 1.19, 23.73], [0.0, 0.0, 25.26], [0.0, 2.37, 27.13], [2.06, 1.19, 28.83], [0.0, 0.0, 30.6], [0.0, 2.37, 32.38], [2.06, 1.14, 34.13], [4.11, 7.08, 35.78], [4.11, 2.41, 37.54], [0.0, 4.75, 6.86], [2.06, 3.56, 8.42], [2.06, 5.94, 10.25], [0.0, 4.75, 11.94], [2.06, 3.56, 13.72], [2.06, 5.93, 15.49], [0.0, 4.75, 17.19], [2.06, 3.56, 19.06], [2.06, 5.93, 20.59], [0.0, 4.75, 23.73], [2.06, 3.56, 25.26], [2.06, 5.93, 27.13], [0.0, 4.75, 28.83], [2.06, 3.56, 30.6], [2.06, 5.93, 32.38], [4.11, 4.75, 34.09], [2.05, 3.66, 36.08], [2.05, 5.99, 37.62], [4.11, 1.99, 62.3], [4.1, 4.44, 62.03], [2.05, 6.32, 61.78], [2.05, 3.0, 60.48], [4.11, 0.72, 60.11], [4.11, 5.24, 59.55], [2.05, 0.13, 58.08], [4.11, 2.52, 58.04], [2.06, 4.34, 57.98], [4.11, 5.21, 56.53], [4.11, 0.75, 56.04], [2.05, 2.84, 55.56], [2.05, 6.4, 54.49], [4.11, 4.31, 54.02], [4.11, 1.64, 53.52], [2.05, 3.7, 51.99], [4.11, 6.08, 51.99], [2.05, 0.76, 51.99], [4.11, 1.65, 50.46], [4.11, 4.31, 49.97], [2.05, 6.4, 49.49], [2.05, 2.84, 48.42], [4.11, 0.75, 47.94], [4.11, 5.2, 47.45], [2.05, 0.14, 45.92], [4.11, 2.52, 45.92], [2.05, 4.32, 45.92], [4.11, 5.2, 44.4], [4.11, 0.76, 43.94], [2.05, 2.84, 43.39], [2.05, 6.41, 42.39], [4.11, 4.32, 41.79], [4.11, 1.67, 41.44], [2.05, 3.65, 39.81], [4.11, 6.28, 40.02], [2.05, 0.86, 40.03]], "largest_force_eV_per_A": 0.02}, "notes_on_the_results": {"warnings": ["In r²SCAN's narrower gaps the two crystals' bands overlap, so charge that passes between them may make the offsets too small.", "The comparison with measurements ranked the pairs of endings by their works of separation less the learned potential's costs of cutting their faces, and wasn't repeated with this ranking.", "The comparison with measurements had no search of the whole zone, and took every spin–orbit shift from r²SCAN, so it doesn't test how the edges of Ge₂As₂Te₅ and CaAgP are found here."], "why_null": "Values of other_endings that aren't known to be sound are left out."}, "run_times": ["structure search with the learned potential PET-MAD and D3 (72 atoms): 142 s on 16 vCPUs (AMD EPYC).", "r²SCAN+rVV10 potentials and edges of a bulk crystal in our DFT code, 2 runs (9 atoms): 7 to 10 s each on 16 vCPUs (AMD EPYC, Intel Xeon).", "HSE06 band edges of a bulk crystal in our DFT code, 2 runs (9 atoms): 9 to 16 s each on 16 vCPUs (AMD EPYC, Intel Xeon).", "r²SCAN+rVV10 relaxation of a slab in our DFT code, 7 runs (36 to 72 atoms): 31 to 263 s each on 16 vCPUs (AMD EPYC, Intel Xeon).", "r²SCAN+rVV10 single point of a slab in our DFT code, 7 runs (36 to 72 atoms): 37 to 325 s each on 16 vCPUs (AMD EPYC, Intel Xeon).", "r²SCAN+rVV10 single points of two or three slabs that differ in their far faces, for the ranking, in our DFT code, 2 runs (36 to 45 atoms): 109 to 122 s each on 16 vCPUs (Intel Xeon).", "HSE06 band edges of Ge₂As₂Te₅, at listed points and over the zone, in our DFT code (9 atoms): 25 s on 16 vCPUs (AMD EPYC).", "HSE06 band edges of Ge₂As₂Te₅ over the zone, without and with spin–orbit coupling, each started from r²SCAN, in our DFT code (9 atoms): 273 s on 16 vCPUs (Intel Xeon).", "HSE06 band edges of CaAgP, at listed points and over the zone, in our DFT code (9 atoms): 17 s on 16 vCPUs (Intel Xeon).", "HSE06 band edges of CaAgP over the zone, without and with spin–orbit coupling, each started from r²SCAN, in our DFT code (9 atoms): 111 s on 16 vCPUs (Intel Xeon)."]}